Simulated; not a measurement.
{"reaction": "Ni(dmap)2 + CH3 → Ni(CH3N(CH2)CH2CH(CH3)O)(dmap) + CH4", "what": "Abstraction in the gas: CH3 takes H from C.", "abbreviations": {"dmap": "1-dimethylamino-2-propoxide, C5H12NO"}, "about": "One reaction of two uncharged molecules in the gas. The first is a precursor for atomic layer or chemical vapour deposition, a fragment of one or the product of its earlier exchanges, and the other a co-reactant, etchant, by-product or radical that it may meet. Such reactions run where doses overlap, and are only analogues of those on a surface. The reaction was listed by rule, so the same pair may react faster in another way, and its molecules may never have been made. Each is taken as a monomer, though some, such as BH3 and many of Al's, dimerise. Formulas show which atoms are joined, and no multiple bonds.", "method": {"program": "PySCF 2.15.1, in Gaussian basis sets with density fitting. Elements beyond Kr have scalar-relativistic core potentials, and lighter ones no relativity.", "search": "The learned potential OrbMol-v2 searched each molecule's shapes, conformers and spins. It sought the path from random guesses with the bonds half made, and by drawing the free molecules together, and followed each saddle down on both sides. Isomers of one complex are taken to interconvert freely.", "structures": "The lowest few forms of each molecule and the lowest path's saddles were relaxed in ωB97X-D3(BJ), in def2-TZVP with def2-SVP on C and H. So were that path's intermediates, and the reactants' complex and the deepest one where the potential binds them by over 34 kJ/mol, in one whole spin. That functional also gave the harmonic vibrations (by finite differences), the dipoles, the Mayer bond orders and the Hirshfeld charges, whose free atoms are spherical, spin-restricted Hartree–Fock ones. A structure that is marked as repeated is ωB97X-V's instead, as are its vibrations.", "energies": "Single points on those structures in def2-TZVPD, with no counterpoise correction. ωB97M-V is the main method, and each molecule has the spin that is lowest in it. Open shells are unrestricted, and so is a singlet saddle, pair's complex or molecule with a partly filled d shell, where ωB97X-D3(BJ) finds that lower. Those states were tested for stability only in that functional, from which the others start. The d⁰ molecules of Cr, Ru and Os were tested too, unless a doubt says otherwise, but are taken as open shells only where all four functionals prefer that by 8 kJ/mol or more, since exact exchange favours it. Other singlet molecules are restricted and untested. r²SCAN has no exact exchange, and usually puts barriers too low. Spin–orbit coupling is left out, but for the levels of free O, OH and halogen atoms, which are from separate first-order PBE0 runs in our DFT code.", "thermal_terms": "Ideal gases at 1 bar, of rigid rotors with unscaled harmonic vibrations, each in one conformer. The entropy of modes under about 100 cm⁻¹ is damped by Grimme's formula. All the methods share these terms.", "rates": "Transition-state theory from the free reactants over each saddle, with Eckart's tunnelling. That is in series with their meeting, as hard spheres 5 Å across, and with the products' parting, by detailed balance with such a meeting (or for a single product, with its falling apart at kT/h). They're forward rates, in the limit of high pressure, with any complex in a steady state. An error of 10 kJ/mol changes one eightfold at 300 °C. The shared entropies' error can be tenfold too, and isn't in the spread."}, "known_errors": ["Against measurements on small molecules, ωB97M-V missed three of our five marks. Its reaction enthalpies are off by 7 kJ/mol on average (8%) in 27 cases with no transition metal, which passed, and by 20 (24%) in 14 with one, which missed. Its 16 rates of abstraction are off threefold on average, which passed. Its 12 other rates are off twentyfold, and their changes between like cases by 106%, which missed. The worst are its only two of transition metals: Ti(NMe2)4 with NH3 is ten million times too slow, for no known reason, and Fe(CO)4 with H2, which changes spin, 20,000 times too fast. Its 20 activation energies are off by 7 kJ/mol (42%), which missed. In that order CCSD(T), which lacks that Ti case, is off by 6%, 16%, elevenfold, eightfold and 21%. Four more cases have no calculated rate. Nearly all the rates are of silanes and germanes, and none is of Mo, W, Ru, Rh or Ir, nor of an exchange between centres, a silylation, an addition to an oxo or a transfer of O.", "In 47 random cases with a rate, most of them small, a separate search from other random starts gave one over ten times higher in 1 (2%), by 300,000 times, and over ten times lower in 2.", "DFT refines only the potential's lowest saddle for a stage, unless that fails. "], "molecules": {"Ni(dmap)2": {"spin": "singlet", "other_spins_over_it_kJ_mol": {"triplet": {"ωB97M-V": 12.9, "PW6B95-D3(BJ)": 12.9, "PBE0-D3(BJ)": 5.3, "r²SCAN-D4": 21.1}}, "reacting_bonds": ["C–H 1.10 Å, order 0.96"], "charges_e": ["Ni +0.17", "C -0.05"], "dipole_D": 0.41, "symmetry_number": 2}, "CH3": {"spin": "doublet", "dipole_D": 0.0, "symmetry_number": 6}, "Ni(CH3N(CH2)CH2CH(CH3)O)(dmap)": {"repeated": "So it was repeated in ωB97X-V, which gave any structure and vibrations here. ", "spin": "doublet", "charges_e": ["Ni +0.27"], "dipole_D": 2.62, "symmetry_number": 1}, "CH4": {"spin": "singlet", "reacting_bonds": ["C–H 1.10 Å, order 1.00"], "dipole_D": 0.0, "symmetry_number": 12}}, "reaction_enthalpy_at_298_K_kJ_mol": {"ωB97M-V": -57.3, "PW6B95-D3(BJ)": -75.0, "PBE0-D3(BJ)": -78.8, "r²SCAN-D4": -86.6, "range": "29.3 kJ/mol, 39% of their mean size", "signs": "agree"}, "of_which_zero_point_kJ_mol": -0.1, "reaction_entropy_at_298_K_J_mol_K": 18.4, "ωB97M-V_reaction_free_energy_at_1_bar_kJ_mol": {"100 °C": -63.7, "200 °C": -64.7, "300 °C": -65.6, "400 °C": -66.3}, "paths": [{"whole_spin": "doublet", "tries": 224, "path": "The lowest found. A lower one may exist.", "stages": [{"saddle_between": "the reactants' complex and the products' complex, by descents on the potential, whose saddle is like this one", "imaginary_mode_cm-1": "1782i", "enthalpy_over_the_free_reactants_at_298_K_kJ_mol": {"ωB97M-V": 47.4, "PW6B95-D3(BJ)": 35.8, "PBE0-D3(BJ)": 31.2, "r²SCAN-D4": 25.8, "range": "21.6 kJ/mol, 62% of their mean size", "signs": "agree"}, "of_which_zero_point_kJ_mol": -3.1, "entropy_at_298_K_J_mol_K": -131.1, "parting": ["C–H 1.31 Å, order 0.54"], "forming": ["C–H 1.40 Å, order 0.52"], "charge_on_the_first_reactants_atoms_e": 0.04, "spin_on_them": 0.49, "structure_Å": "Ni 0.00 0.00 0.00; C -0.02 -0.48 -4.02; H 0.74 -0.26 -4.80; H -0.85 0.24 -4.12; H -0.42 -1.49 -4.21; C 0.57 -0.42 -2.62; H 1.42 -1.14 -2.58; O -0.39 -0.72 -1.65; C 1.12 0.98 -2.31; H 0.33 1.71 -2.53; H 2.02 1.24 -2.89; N 1.41 1.06 -0.86; C 2.63 0.38 -0.48; H 2.78 0.41 0.60; H 2.67 -0.65 -0.88; H 3.66 1.00 -1.01; C 1.43 2.46 -0.38; H 0.46 2.93 -0.61; H 1.56 2.45 0.71; H 2.24 3.02 -0.87; C -0.29 0.80 3.97; H -0.94 1.66 3.77; H 0.70 1.18 4.27; H -0.71 0.21 4.80; C -0.15 -0.05 2.70; H 0.50 -0.92 2.95; O 0.40 0.70 1.66; C -1.50 -0.57 2.23; H -2.19 0.28 2.15; H -1.95 -1.33 2.90; N -1.34 -1.13 0.86; C -0.77 -2.49 0.90; H 0.18 -2.48 1.45; H -1.46 -3.19 1.40; H -0.58 -2.81 -0.13; C -2.62 -1.16 0.13; H -3.34 -1.82 0.64; H -3.02 -0.14 0.09; H -2.43 -1.51 -0.89; C 4.78 1.65 -1.55; H 5.50 0.85 -1.74; H 4.43 2.15 -2.47; H 5.09 2.35 -0.77"}]}], "rates": {"°C": [100, 200, 300, 400], "log10_rate_constant_cm3_per_molecule_and_s": {"ωB97M-V": [-18.9, -17.9, -17.1, -16.5], "PW6B95-D3(BJ)": [-17.4, -16.6, -16.1, -15.6], "PBE0-D3(BJ)": [-16.8, -16.1, -15.6, -15.2], "r²SCAN-D4": [-16.1, -15.6, -15.2, -14.8], "range": [2.8, 2.3, 1.9, 1.7]}, "ωB97M-V_log10_chance_per_collision": [-9.7, -8.7, -8.0, -7.4], "ωB97M-V_limited_at_300_°C_by": "a saddle", "ωB97M-V_tunnelling_factor_at_the_highest_saddle": [12.0, 4.1, 2.5, 1.9]}, "doubts": ["Some of these results are doubtful; see the notes after them."], "notes_on_the_results": {"doubts": ["Ni(CH3N(CH2)CH2CH(CH3)O)(dmap) mixes spins (⟨S²⟩ is 1.05 in ωB97M-V, for 0.75), so one determinant describes it poorly, and nothing was projected out.", "The doublet saddle mixes spins (⟨S²⟩ is 0.86 in ωB97M-V, for 0.75), so one determinant describes it poorly, and nothing was projected out."]}, "run_times": ["search over shapes, conformers and spins, with the learned potential OrbMol-v2, 2 runs (38 to 39 atoms): 266 to 388 s each on 16 vCPUs (AMD EPYC).", "ωB97X-D3(BJ) relaxations and vibrations, and single points in four functionals, in PySCF (39 atoms): 8,293 s on 32 vCPUs (AMD EPYC).", "search over shapes, conformers and spins, with the learned potential OrbMol-v2, 2 runs (4 to 5 atoms): 9 to 13 s each on 4 vCPUs (AMD EPYC, Intel Xeon).", "ωB97X-D3(BJ) relaxations and vibrations, and single points in four functionals, in PySCF, 2 runs (4 to 5 atoms): 15 to 17 s each on 4 vCPUs (AMD EPYC).", "ωB97X-D3(BJ) relaxations and vibrations, and single points in four functionals, in PySCF (38 atoms): 26,664 s on 16 vCPUs (AMD EPYC).", "search for a reaction's path, with the learned potential OrbMol-v2 (43 atoms): 2,474 s on 16 vCPUs (AMD EPYC).", "ωB97X-D3(BJ) saddle search and vibrations, and single points in four functionals, in PySCF (43 atoms): 17,100 s on 32 vCPUs (Intel Xeon).", "ωB97X-D3(BJ) relaxation of a complex, its vibrations, and single points in four functionals, in PySCF (43 atoms): 14,880 s on 32 vCPUs (AMD EPYC).", "search for a reaction's path, with the learned potential OrbMol-v2 (43 atoms): 1,755 s on 32 vCPUs (AMD EPYC).", "ωB97X-V relaxations and vibrations, and single points in four functionals, in PySCF (38 atoms): 14,177 s on 32 vCPUs (AMD EPYC)."]}